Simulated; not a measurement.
{"reaction": "Cu(hfac)(vtms) + HI → Cu(vtms)I + Hhfac", "what": "Protolysis in the gas: the I of HI takes the place of hfac on Cu, and that leaves with its H.", "abbreviations": {"vtms": "vinyltrimethylsilane, SiC5H12", "Hhfac": "hexafluoroacetylacetone (enol), C5H2O2F6", "hfac": "hexafluoroacetylacetonate, C5HO2F6"}, "about": "One reaction of two uncharged molecules in the gas. The first is a precursor for atomic layer or chemical vapour deposition, a fragment of one or the product of its earlier exchanges, and the other a co-reactant, etchant, by-product or radical that it may meet. Such reactions run where doses overlap, and are only analogues of those on a surface. The reaction was listed by rule, so the same pair may react faster in another way, and its molecules may never have been made. Each is taken as a monomer, though some, such as BH3 and many of Al's, dimerise. Formulas show which atoms are joined, and no multiple bonds.", "method": {"program": "PySCF 2.15.1, in Gaussian basis sets with density fitting. Elements beyond Kr have scalar-relativistic core potentials, and lighter ones no relativity.", "search": "The learned potential OrbMol-v2 searched each molecule's shapes, conformers and spins. It sought the path from random guesses with the bonds half made, and by drawing the free molecules together, and followed each saddle down on both sides. Isomers of one complex are taken to interconvert freely.", "structures": "The lowest few forms of each molecule and the lowest path's saddles were relaxed in ωB97X-D3(BJ), in def2-TZVP with def2-SVP on C and H. So were that path's intermediates, and the reactants' complex and the deepest one where the potential binds them by over 34 kJ/mol, in one whole spin. That functional also gave the harmonic vibrations (by finite differences), the dipoles, the Mayer bond orders and the Hirshfeld charges, whose free atoms are spherical, spin-restricted Hartree–Fock ones.", "energies": "Single points on those structures in def2-TZVPD, with no counterpoise correction. ωB97M-V is the main method, and each molecule has the spin that is lowest in it. Open shells are unrestricted, and so is a singlet saddle, pair's complex or molecule with a partly filled d shell, where ωB97X-D3(BJ) finds that lower. Those states were tested for stability only in that functional, from which the others start. The d⁰ molecules of Cr, Ru and Os were tested too, unless a doubt says otherwise, but are taken as open shells only where all four functionals prefer that by 8 kJ/mol or more, since exact exchange favours it. Other singlet molecules are restricted and untested. r²SCAN has no exact exchange, and usually puts barriers too low. Spin–orbit coupling is left out, but for the levels of free O, OH and halogen atoms, which are from separate first-order PBE0 runs in our DFT code.", "thermal_terms": "Ideal gases at 1 bar, of rigid rotors with unscaled harmonic vibrations, each in one conformer. The entropy of modes under about 100 cm⁻¹ is damped by Grimme's formula. All the methods share these terms.", "rates": "Transition-state theory from the free reactants over each saddle, with Eckart's tunnelling. That is in series with their meeting, as hard spheres 5 Å across, and with the products' parting, by detailed balance with such a meeting (or for a single product, with its falling apart at kT/h). They're forward rates, in the limit of high pressure, with any complex in a steady state. An error of 10 kJ/mol changes one eightfold at 300 °C. The shared entropies' error can be tenfold too, and isn't in the spread."}, "known_errors": ["Against measurements on small molecules, ωB97M-V missed three of our five marks. Its reaction enthalpies are off by 7 kJ/mol on average (8%) in 27 cases with no transition metal, which passed, and by 20 (24%) in 14 with one, which missed. Its 16 rates of abstraction are off threefold on average, which passed. Its 12 other rates are off twentyfold, and their changes between like cases by 106%, which missed. The worst are its only two of transition metals: Ti(NMe2)4 with NH3 is ten million times too slow, for no known reason, and Fe(CO)4 with H2, which changes spin, 20,000 times too fast. Its 20 activation energies are off by 7 kJ/mol (42%), which missed. In that order CCSD(T), which lacks that Ti case, is off by 6%, 16%, elevenfold, eightfold and 21%. Four more cases have no calculated rate. Nearly all the rates are of silanes and germanes, and none is of Mo, W, Ru, Rh or Ir, nor of an exchange between centres, a silylation, an addition to an oxo or a transfer of O.", "In 47 random cases with a rate, most of them small, a separate search from other random starts gave one over ten times higher in 1 (2%), by 300,000 times, and over ten times lower in 2.", "DFT refines only the potential's lowest saddle for a stage, unless that fails. "], "molecules": {"Cu(hfac)(vtms)": {"spin": "singlet", "reacting_bonds": ["Cu–O 1.97 Å, order 0.43; summed over that group's 2 donor atoms, 0.84"], "charges_e": ["Cu +0.46"], "dipole_D": 4.08, "symmetry_number": 1}, "HI": {"spin": "singlet", "reacting_bonds": ["H–I 1.61 Å, order 0.99"], "dipole_D": 0.51, "symmetry_number": 1}, "Cu(vtms)I": {"spin": "singlet", "reacting_bonds": ["Cu–I 2.39 Å, order 1.03"], "charges_e": ["Cu +0.32"], "dipole_D": 6.73, "symmetry_number": 1}, "Hhfac": {"spin": "singlet", "reacting_bonds": ["H–O 0.99 Å, order 0.88"], "dipole_D": 0.63, "symmetry_number": 1}}, "reaction_enthalpy_at_298_K_kJ_mol": {"ωB97M-V": -11.2, "PW6B95-D3(BJ)": -13.6, "PBE0-D3(BJ)": -16.6, "r²SCAN-D4": 7.2, "range": "23.8 kJ/mol, 196% of their mean size", "signs": "differ"}, "of_which_zero_point_kJ_mol": 14.8, "reaction_entropy_at_298_K_J_mol_K": 48.3, "ωB97M-V_reaction_free_energy_at_1_bar_kJ_mol": {"100 °C": -29.6, "200 °C": -34.8, "300 °C": -39.9, "400 °C": -44.8}, "paths": [{"whole_spin": "singlet", "tries": 208, "path": "The lowest found. A lower one may exist.", "stages": [{"saddle_between": "the reactants' complex and the products' complex, by descents on the potential, whose saddle is like this one", "imaginary_mode_cm-1": "433i", "enthalpy_over_the_free_reactants_at_298_K_kJ_mol": {"ωB97M-V": 6.6, "PW6B95-D3(BJ)": 2.9, "PBE0-D3(BJ)": -3.2, "r²SCAN-D4": 4.2, "range": "9.8 kJ/mol, of values near zero", "signs": "differ"}, "of_which_zero_point_kJ_mol": -1.8, "entropy_at_298_K_J_mol_K": -155.2, "parting": ["Cu–O 2.00 Å, order 0.36; summed over that group's 2 donor atoms, 0.48", "H–I 1.72 Å, order 0.73"], "forming": ["Cu–I 2.67 Å, order 0.45", "H–O 1.46 Å, order 0.17"], "charge_on_the_first_reactants_atoms_e": 0.02, "structure_Å": "Cu 0.00 0.00 0.00; C -1.41 0.23 -1.50; H -2.28 -0.37 -1.19; H -0.90 -0.12 -2.40; C -1.13 1.45 -0.94; H -1.80 1.80 -0.14; Si 0.09 2.69 -1.67; C 1.03 1.87 -3.06; H 0.36 1.56 -3.88; H 1.59 1.00 -2.71; H 1.75 2.59 -3.48; C 1.26 3.29 -0.34; H 1.79 4.19 -0.69; H 0.73 3.55 0.59; H 2.02 2.53 -0.10; C -0.93 4.13 -2.30; H -1.65 3.80 -3.07; H -1.50 4.61 -1.49; H -0.28 4.90 -2.75; O 2.27 -0.33 -0.67; C 3.24 0.00 0.08; C 3.19 0.46 1.39; H 4.13 0.67 1.90; C 1.99 0.75 2.09; O 0.81 0.63 1.71; C 2.12 1.38 3.50; F 1.91 2.71 3.41; F 1.22 0.87 4.34; F 3.34 1.20 4.04; C 4.61 -0.12 -0.61; F 4.80 -1.38 -1.04; F 4.66 0.70 -1.67; F 5.64 0.19 0.20; I 0.33 -2.65 0.18; H 1.58 -1.58 -0.34"}], "lowest_complexes_found": [{"what": "the products' complex", "enthalpy_over_the_free_reactants_at_298_K_kJ_mol": {"ωB97M-V": -40.9, "PW6B95-D3(BJ)": -41.9, "PBE0-D3(BJ)": -41.5, "r²SCAN-D4": -20.9, "range": "21.0 kJ/mol, 58% of their mean size", "signs": "agree"}, "entropy_at_298_K_J_mol_K": -141.3, "parting": ["Cu–O 2.44 Å, order 0.05", "H–I 2.81 Å, order 0.08"], "forming": ["Cu–I 2.42 Å, order 0.94", "H–O 0.99 Å, order 0.88"], "charge_on_the_first_reactants_atoms_e": 0.24}]}], "rates": {"°C": [100, 200, 300, 400], "log10_rate_constant_cm3_per_molecule_and_s": {"ωB97M-V": [-15.5, -15.2, -15.0, -14.8], "PW6B95-D3(BJ)": [-14.9, -14.8, -14.6, -14.5], "PBE0-D3(BJ)": [-14.2, -14.1, -14.1, -14.1], "r²SCAN-D4": [-15.2, -15.0, -14.8, -14.6], "range": [1.3, 1.1, 0.9, 0.7]}, "ωB97M-V_log10_chance_per_collision": [-5.8, -5.6, -5.4, -5.3], "ωB97M-V_limited_at_300_°C_by": "a saddle", "ωB97M-V_tunnelling_factor_at_the_highest_saddle": [1.2, 1.1, 1.1, 1.1]}, "run_times": ["search over shapes, conformers and spins, with the learned potential OrbMol-v2 (33 atoms): 151 s on 16 vCPUs (AMD EPYC).", "ωB97X-D3(BJ) relaxations and vibrations, and single points in four functionals, in PySCF (33 atoms): 8,057 s on 32 vCPUs (AMD EPYC).", "search over shapes, conformers and spins, with the learned potential OrbMol-v2, 3 runs (2 to 20 atoms): 7 to 107 s each on 4 vCPUs (AMD EPYC, Intel Xeon).", "ωB97X-D3(BJ) relaxations and vibrations, and single points in four functionals, in PySCF (2 atoms): 11 s on 4 vCPUs (AMD EPYC).", "ωB97X-D3(BJ) relaxations and vibrations, and single points in four functionals, in PySCF (20 atoms): 2,191 s on 8 vCPUs (AMD EPYC).", "ωB97X-D3(BJ) relaxations and vibrations, and single points in four functionals, in PySCF (15 atoms): 933 s on 16 vCPUs (Intel Xeon).", "search for a reaction's path, with the learned potential OrbMol-v2, 2 runs (35 atoms): 1,246 to 1,590 s each on 16 vCPUs (Intel Xeon).", "ωB97X-D3(BJ) saddle search and vibrations, and single points in four functionals, in PySCF (35 atoms): 12,176 s on 32 vCPUs (AMD EPYC).", "ωB97X-D3(BJ) relaxation of a complex, its vibrations, and single points in four functionals, in PySCF (35 atoms): 12,483 s on 32 vCPUs (AMD EPYC)."]}